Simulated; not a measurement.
{"series": "Adsorption of N2 on Si(111)", "what_changes": "how the surface is ended", "about": "These values are gathered from the members' own records, and the series may have further members that aren't given here. A pair of members is compared in the methods that have both. The methods disagree on it if two put it in opposite orders, each by more than any stated margin, and it's otherwise too close to tell if one is within that margin. Signs are counted likewise. A percentage is null where the mean size is within the margin. Agreement between methods doesn't show that they're right.", "quantities": [{"quantity": "adsorption energy, in eV", "methods_and_checks": ["Plane-wave PAW DFT, with one adsorbate in a periodic slab's cell. A learned potential proposed the poses, r²SCAN+rVV10 relaxed the best, and the other functionals took its lowest structure, which they relaxed again on metals and left as it was elsewhere, so another form may be lower in them. Each value is for the lowest structure found in which the adsorbate stays whole, counted from the clean slab and the free adsorbate, and is negative for binding. A member that reacted in every start, or in effect in its lowest structure, is missing. Reactions weren't searched for and no barrier was calculated, so a member with no remark on a lower product may be only metastable too. Members can also differ in their cell, as each one's coverage shows, and unlike surfaces in their slab's thickness and in how fully they're ended."], "members": [{"member": "Si(111), with one CH₃ on each top Si atom", "note": "0.9 per nm²; no bond to the surface; its class is unchecked against measurements", "r²SCAN+rVV10": -0.08, "rev-vdW-DF2": -0.07, "RPBE-D3": -0.08, "HSE06-D3": -0.09, "ωB97M-V": -0.09}, {"member": "Si(111), with one Cl on each top Si atom", "note": "0.9 per nm²; no bond to the surface; its class is unchecked against measurements", "r²SCAN+rVV10": -0.08, "rev-vdW-DF2": -0.08, "RPBE-D3": -0.09, "HSE06-D3": -0.1, "ωB97M-V": -0.09}, {"member": "Si(111), with one H on each top Si atom", "note": "0.9 per nm²; no bond to the surface; its class is unchecked against measurements", "r²SCAN+rVV10": -0.06, "rev-vdW-DF2": -0.07, "RPBE-D3": -0.08, "HSE06-D3": -0.09, "ωB97M-V": -0.07}], "agreement": {"margin": 0.05, "all methods": {"on_each_member's_sign": {"agree": 3, "disagree": 0}, "on_each_pair's_order": {"agree": 0, "disagree": 0, "too_close_to_tell": 3}}, "rev-vdW-DF2 against r²SCAN+rVV10": {"on_each_member's_sign": {"agree": 3, "disagree": 0}, "on_each_pair's_order": {"agree": 0, "disagree": 0, "too_close_to_tell": 3}, "mean_difference": 0.0, "mean_absolute_difference_as_percent_of_the_mean_size": 9.1, "mean_absolute_difference_in_changes_between_members_as_percent_of_their_mean_size": null}, "RPBE-D3 against r²SCAN+rVV10": {"on_each_member's_sign": {"agree": 3, "disagree": 0}, "on_each_pair's_order": {"agree": 0, "disagree": 0, "too_close_to_tell": 3}, "mean_difference": -0.01, "mean_absolute_difference_as_percent_of_the_mean_size": 13.6, "mean_absolute_difference_in_changes_between_members_as_percent_of_their_mean_size": null}, "HSE06-D3 against r²SCAN+rVV10": {"on_each_member's_sign": {"agree": 3, "disagree": 0}, "on_each_pair's_order": {"agree": 0, "disagree": 0, "too_close_to_tell": 3}, "mean_difference": -0.02, "mean_absolute_difference_as_percent_of_the_mean_size": 27.3, "mean_absolute_difference_in_changes_between_members_as_percent_of_their_mean_size": null}, "ωB97M-V against r²SCAN+rVV10": {"on_each_member's_sign": {"agree": 3, "disagree": 0}, "on_each_pair's_order": {"agree": 0, "disagree": 0, "too_close_to_tell": 3}, "mean_difference": -0.01, "mean_absolute_difference_as_percent_of_the_mean_size": 13.6, "mean_absolute_difference_in_changes_between_members_as_percent_of_their_mean_size": null}}}]}